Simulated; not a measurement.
{"material": "P4/mbm Hf₃Si₂(100) on Fdd2 Ag₂O₃(010)", "family": "metals on semiconductors and insulators", "design": {"substrate": "Ag2O3", "film": "Hf3Si2", "fit": 1}, "method": "One abrupt interface between two stoichiometric slabs in vacuum, at 0 K, with the film strained to the substrate. Indices are on the axes of each space group's standard setting. Each crystal was relaxed beforehand in r²SCAN+rVV10 in VASP. The learned potential PET-MAD ranked its faces and endings, and with D3 chose the arrangement, and but for magnetic metals and some other magnets set the film's thinning and inner displacements and each slab's far face, which DFT holds as they are. r²SCAN+rVV10 in our DFT code (PAW, 480 eV, dipole correction) relaxed up to 6 Å on each side of the interface, and the same atoms of each slab alone, for up to three pairs of endings. The values are those of the pair with the highest work of separation less the cost of its two cuts, which is the potential's less what the bare slabs gain in DFT. Band edges are those of the unstrained bulk crystals in HSE06, plus any spin–orbit shift from r²SCAN in VASP, lined up by the atoms' potentials in each slab's middle, and followed to the interface along any field there.", "check_against_measurements": {"summary": "The barriers were compared with published measurements on 249 pairs, whatever face was measured and with a pair's two barriers related by its measured gap, and were 0.45 eV off for electrons and 0.53 for holes (root mean square), with the largest misses on wide gaps. Their differences between two substrates under one metal beat predicting none, though for electrons only narrowly without the gaps of over 5 eV, but those between two metals on one substrate didn't: they were 0.44 eV off against 0.38, though 70% of those measured at 0.2 eV or more had the right sign. The works were compared with those of 62 pairs, mostly from liquid drops on ceramics or glass and then raised by 28% (the median by which the solid metals' calculated surface energies exceed their liquids' measured surface tensions), and were 0.76 J/m² too high on average, most of all on nitrides, SiC and diamond, and their differences were worse than predicting none (1.04 against 0.54 J/m²). The dipole is unchecked. Where two metals' barriers were calculated to differ by 0.65 eV or more, the measured difference was typically a third of that, so a ranking of metals is the calculation's, and may not hold in real contacts. The 25 electron barriers that were calculated at 0.6 eV or less, with 1.5 eV or more for holes, were 0.5 eV too low on average. About a fifth of the library was added after this comparison: most of its magnets, ordered alloys and semimetals, every crystal of over 24 atoms, and those with Pr, Nd or a noble gas. Eleven electron barriers with those metals, seven of them Cr's, were then 0.77 eV off, or 0.43 without Cr on BN, which was 2.2 eV too low. Three more were stopped unfinished.", "properties": {"electron barrier": {"bar": "missed, with an error in a change of substrate of 0.63 eV, against a bar of 0.40 and 1.31 for predicting no change", "least_change_taken_as_resolved": "0.65 eV"}, "hole barrier": {"bar": "missed, with an error in a change of substrate of 0.80 eV, against a bar of 0.40 and 1.71 for predicting no change", "least_change_taken_as_resolved": "0.8 eV"}}, "failed": {"a barrier's change between two metals on one substrate": "an error of 0.44 eV, against a bar of 0.40 and 0.38 for predicting no change", "work of separation": "an error in a change of 1.04 J/m², against a bar of 0.45 and 0.54 for predicting no change"}}, "known_limit": "Against measurements of liquid metals on crystals with a gap, this method's works of separation did worse than predicting no change. They are those of ideal, clean faces, and can be many times the measured ones, above all on diamond, SiC and nitrides. Our DFT code often warns that a k-mesh, which is shifted off Γ, lacks the crystal's symmetry. For 107 bulk crystals with that warning, the HSE06 gaps were within 0.1 eV of VASP's. Its effect on the slabs is untested.", "warnings": ["Nothing tests how far the two crystals would react in time, or whether this interface could be grown. Other faces, endings or oxygen contents can give very different values."], "caution": "Some of these results are doubtful; see the notes after them.", "substrate": {"formula": "Ag2O3", "space_group": "Fdd2", "lattice_lengths_A": [10.478, 12.9, 3.621], "face": "(010)", "cells_in_the_ending": 1, "outer_planes_before_relaxing": "O, Ag at 0.5 Å, O at 1.1 Å, Ag at 1.7 Å", "on_the_relaxed_bare_face": "each element's outermost atom lies at a depth of 0.0 Å for O and 0.5 Å for Ag", "hse06_gap_eV": 1.7, "r2scan_rvv10_gap_without_spin_orbit_coupling_eV": 0.71, "spin_orbit_coupling_included": true, "bare_ionisation_energy_eV": 7.63, "bare_electron_affinity_eV": 5.93}, "film": {"formula": "Hf3Si2", "space_group": "P4/mbm", "lattice_lengths_A": [6.986, 6.986, 3.644], "face": "(100)", "cells_in_the_ending": 1, "outer_planes_before_relaxing": "Si, Hf at 0.3 Å, Hf at 1.4 Å, Si at 1.8 Å", "on_the_relaxed_bare_face": "each element's outermost atom lies at a depth of 0.0 Å for Si and 0.5 Å for Hf", "note": "The lattice lengths are the unstrained crystal's, and the bare levels the strained film's.", "bare_work_function_eV": 4.18}, "fit": "3 cells of Hf₃Si₂(100) on 4 of Ag₂O₃(010), with [001] along [001], in 75.9 Å² and 200 atoms; the film is strained by +0.0% and −0.6% in the plane and +0.4% along its normal", "values": {"electron_barrier_eV": 0.2, "hole_barrier_eV": 1.5, "work_of_separation_J_per_m2": 9.25, "shortest_distance_across_A": 1.63, "interface_dipole_eV": -1.95}, "standard_errors": {}, "definitions": {"electron_barrier_eV": "The substrate's conduction edge less the Fermi level.", "hole_barrier_eV": "The Fermi level less the substrate's valence edge.", "work_of_separation_J_per_m2": "The energy to part the interface into two relaxed slabs, with the film still strained.", "shortest_distance_across_A": "The shortest distance between an atom of the substrate and one of the film.", "interface_dipole_eV": "How far joining raises the film's levels against the substrate's, from where a common vacuum level puts them."}, "search": ["the learned potential PET-MAD, with D3's dispersion, relaxed 48 placings of 3 pairs of endings, and has a work of separation of 9.57 J/m² for this one", "Ag₂O₃ ends, before relaxing and in one cell of its face, in O, Ag at 0.5 Å, O at 1.1 Å, Ag at 1.7 Å", "Hf₃Si₂ ends, before relaxing and in one cell of its face, in Si, Hf at 0.3 Å, Hf at 1.4 Å, Si at 1.8 Å"], "other_endings": [], "bonding": "shortest distance across 1.63 Å (Si–O, the film's atom first); contacts within 1.17 times their covalent radii and 0.7 Å of both atoms' shortest: Si–O 6.6 per nm² at 1.63–1.71 Å, Hf–O 22.4 per nm² at 1.89–2.32 Å", "structure": {"cell_A": [[3.621, 0.0, 0.0], [0.0, 20.955, 0.0], [0.0, 0.0, 50.4]], "symbols": "O Ag O Ag O O Ag O Ag O O Ag O Ag O O Ag O Ag O O Ag O Ag O O Ag O Ag O O Ag O Ag O O Ag O Ag O O Ag O Ag O O Ag O Ag O O Ag O Ag O O Ag O Ag O O Ag O Ag O O Ag O Ag O O Ag O Ag O O Ag O Ag O O Ag O Ag O O Ag O Ag O O Ag O Ag O O Ag O Ag O O Ag O Ag O O Ag O Ag O O Ag O Ag O O Ag O Ag O O Ag O Ag O O Ag O Ag O O Ag O Ag O O Ag O Ag O Hf Si Hf Hf Si Hf Si Hf Hf Si Hf Si Hf Hf Si Hf Si Hf Hf Si Hf Si Hf Hf Si Hf Si Hf Hf Si Hf Si Hf Hf Si Hf Si Hf Hf Si Hf Si Hf Hf Si Hf Si Hf Hf Si Hf Si Hf Hf Si Hf Si Hf Hf Si", "substrate_atoms": 140, "positions_from_the_learned_potential_A": [[2.61, 2.63, 7.17], [1.23, 3.94, 7.64], [1.6, 0.02, 7.92], [2.8, 1.44, 8.73], [0.57, 2.78, 9.32], [3.2, 0.18, 10.33], [3.62, 3.99, 10.81], [2.36, 2.62, 11.44], [3.6, 1.22, 12.02], [3.21, 5.06, 12.48], [0.49, 2.44, 13.58], [2.72, 3.86, 14.04], [3.28, 0.0, 14.64], [0.91, 1.38, 15.25], [2.3, 2.8, 15.71], [1.4, 0.18, 16.81], [1.81, 4.0, 17.27], [0.56, 2.62, 17.87], [1.81, 1.24, 18.47], [1.4, 5.06, 18.93], [2.3, 2.44, 20.03], [0.91, 3.86, 20.49], [1.47, 0.0, 21.09], [2.72, 1.38, 21.7], [0.49, 2.8, 22.16], [3.21, 0.18, 23.26], [3.6, 4.02, 23.71], [2.34, 2.61, 24.39], [0.01, 1.22, 25.02], [3.08, 5.04, 25.48], [0.29, 1.97, 27.23], [1.62, 3.52, 26.31], [2.77, 0.55, 29.53], [1.79, 20.73, 27.66], [2.01, 3.22, 29.26], [0.8, 7.87, 7.17], [3.04, 9.18, 7.64], [3.41, 5.26, 7.92], [0.99, 6.67, 8.73], [2.38, 8.02, 9.32], [1.39, 5.41, 10.33], [1.81, 9.23, 10.81], [0.55, 7.86, 11.44], [1.79, 6.46, 12.02], [1.4, 10.3, 12.48], [2.3, 7.68, 13.58], [0.91, 9.09, 14.04], [1.47, 5.24, 14.64], [2.72, 6.62, 15.25], [0.49, 8.04, 15.71], [3.21, 5.42, 16.81], [0.0, 9.24, 17.27], [2.37, 7.86, 17.87], [0.0, 6.47, 18.47], [3.21, 10.3, 18.93], [0.49, 7.68, 20.03], [2.72, 9.09, 20.49], [3.28, 5.24, 21.09], [0.91, 6.62, 21.7], [2.3, 8.04, 22.16], [1.4, 5.42, 23.26], [1.78, 9.25, 23.72], [0.45, 7.89, 24.37], [1.79, 6.55, 24.98], [1.4, 10.16, 25.49], [1.77, 7.61, 27.27], [3.32, 9.0, 26.43], [1.06, 5.68, 29.46], [0.11, 5.48, 27.44], [2.97, 7.52, 29.93], [2.61, 13.11, 7.17], [1.23, 14.42, 7.64], [1.6, 10.5, 7.92], [2.8, 11.91, 8.73], [0.57, 13.26, 9.32], [3.2, 10.65, 10.33], [3.62, 14.47, 10.81], [2.36, 13.1, 11.44], [3.6, 11.7, 12.02], [3.21, 15.54, 12.48], [0.49, 12.92, 13.58], [2.72, 14.33, 14.04], [3.28, 10.48, 14.64], [0.91, 11.86, 15.25], [2.3, 13.28, 15.71], [1.4, 10.66, 16.81], [1.81, 14.48, 17.27], [0.56, 13.1, 17.87], [1.81, 11.71, 18.47], [1.4, 15.54, 18.93], [2.3, 12.92, 20.03], [0.91, 14.33, 20.49], [1.47, 10.48, 21.09], [2.72, 11.86, 21.7], [0.49, 13.28, 22.16], [3.21, 10.66, 23.26], [0.0, 14.46, 23.73], [2.45, 13.02, 24.45], [0.13, 11.64, 25.01], [3.1, 15.46, 25.46], [0.57, 12.39, 26.94], [1.68, 14.11, 26.39], [0.99, 9.79, 29.53], [2.54, 12.12, 28.3], [2.8, 14.27, 29.77], [0.8, 18.35, 7.17], [3.04, 19.65, 7.64], [3.41, 15.74, 7.92], [0.99, 17.15, 8.73], [2.38, 18.5, 9.32], [1.39, 15.89, 10.33], [1.81, 19.71, 10.81], [0.55, 18.33, 11.44], [1.79, 16.94, 12.02], [1.4, 20.77, 12.48], [2.3, 18.16, 13.58], [0.91, 19.57, 14.04], [1.47, 15.72, 14.64], [2.72, 17.1, 15.25], [0.49, 18.52, 15.71], [3.21, 15.9, 16.81], [0.0, 19.72, 17.27], [2.37, 18.34, 17.87], [0.0, 16.95, 18.47], [3.21, 20.77, 18.93], [0.49, 18.16, 20.03], [2.72, 19.57, 20.49], [3.28, 15.72, 21.09], [0.91, 17.1, 21.7], [2.3, 18.52, 22.16], [1.4, 15.9, 23.26], [1.8, 19.73, 23.7], [0.55, 18.29, 24.29], [1.83, 16.93, 24.91], [1.33, 20.69, 25.52], [2.1, 17.76, 26.76], [3.54, 19.21, 26.3], [1.0, 16.85, 29.4], [0.23, 16.33, 27.36], [1.02, 19.73, 29.89], [1.05, 0.31, 43.23], [1.05, 2.93, 42.48], [2.86, 4.98, 42.1], [2.86, 1.47, 41.05], [1.05, 6.38, 40.7], [1.05, 3.76, 39.84], [1.05, 1.12, 38.96], [2.86, 6.03, 38.62], [2.86, 2.54, 37.56], [1.05, 4.62, 37.21], [1.05, 0.27, 36.34], [1.05, 2.91, 35.48], [2.87, 4.98, 35.15], [2.84, 1.48, 34.07], [1.09, 6.39, 33.74], [1.02, 3.81, 32.83], [1.03, 1.29, 32.02], [2.97, 6.32, 31.6], [0.13, 2.15, 29.11], [1.47, 4.37, 30.36], [1.05, 7.29, 43.23], [1.05, 9.92, 42.48], [2.86, 11.97, 42.1], [2.86, 8.45, 41.05], [1.05, 13.36, 40.7], [1.05, 10.74, 39.84], [1.05, 8.11, 38.96], [2.86, 13.02, 38.62], [2.86, 9.52, 37.56], [1.05, 11.6, 37.21], [1.05, 7.25, 36.34], [1.05, 9.89, 35.48], [2.85, 11.94, 35.1], [2.89, 8.46, 34.15], [1.03, 13.31, 33.66], [1.03, 10.75, 32.78], [1.13, 8.17, 32.21], [2.82, 13.08, 31.43], [1.2, 7.85, 29.1], [0.82, 11.37, 29.87], [1.05, 14.28, 43.23], [1.05, 16.9, 42.48], [2.86, 18.95, 42.1], [2.86, 15.44, 41.05], [1.05, 20.35, 40.7], [1.05, 17.73, 39.84], [1.05, 15.09, 38.96], [2.86, 20.0, 38.62], [2.86, 16.51, 37.56], [1.05, 18.59, 37.21], [1.05, 14.24, 36.34], [1.05, 16.88, 35.48], [2.85, 18.97, 35.13], [2.85, 15.4, 34.12], [1.03, 20.37, 33.58], [1.04, 17.71, 32.92], [1.02, 15.13, 32.16], [2.84, 20.33, 31.19], [2.82, 16.08, 30.39], [1.02, 18.2, 30.43]], "relaxed_positions_A": [[2.61, 2.63, 7.17], [1.23, 3.94, 7.64], [1.6, 0.02, 7.92], [2.8, 1.44, 8.73], [0.57, 2.78, 9.32], [3.2, 0.18, 10.33], [3.62, 3.99, 10.81], [2.36, 2.62, 11.44], [3.6, 1.22, 12.02], [3.21, 5.06, 12.48], [0.49, 2.44, 13.58], [2.72, 3.86, 14.04], [3.28, 0.0, 14.64], [0.91, 1.38, 15.25], [2.3, 2.8, 15.71], [1.4, 0.18, 16.81], [1.81, 4.0, 17.27], [0.56, 2.62, 17.87], [1.81, 1.24, 18.47], [1.4, 5.06, 18.93], [2.3, 2.44, 20.03], [0.91, 3.86, 20.49], [1.47, 0.0, 21.09], [2.72, 1.38, 21.7], [0.49, 2.8, 22.16], [3.21, 0.18, 23.26], [3.58, 4.01, 23.73], [2.37, 2.58, 24.4], [0.09, 1.21, 25.02], [3.02, 5.0, 25.5], [0.53, 1.87, 27.35], [1.64, 3.47, 26.39], [2.43, 0.9, 29.54], [1.98, 20.74, 27.59], [2.53, 3.43, 29.23], [0.8, 7.87, 7.17], [3.04, 9.18, 7.64], [3.41, 5.26, 7.92], [0.99, 6.67, 8.73], [2.38, 8.02, 9.32], [1.39, 5.41, 10.33], [1.81, 9.23, 10.81], [0.55, 7.86, 11.44], [1.79, 6.46, 12.02], [1.4, 10.3, 12.48], [2.3, 7.68, 13.58], [0.91, 9.09, 14.04], [1.47, 5.24, 14.64], [2.72, 6.62, 15.25], [0.49, 8.04, 15.71], [3.21, 5.42, 16.81], [0.0, 9.24, 17.27], [2.37, 7.86, 17.87], [0.0, 6.47, 18.47], [3.21, 10.3, 18.93], [0.49, 7.68, 20.03], [2.72, 9.09, 20.49], [3.28, 5.24, 21.09], [0.91, 6.62, 21.7], [2.3, 8.04, 22.16], [1.4, 5.42, 23.26], [1.78, 9.24, 23.71], [0.47, 7.87, 24.35], [1.69, 6.45, 24.99], [1.39, 10.14, 25.48], [1.76, 7.29, 27.01], [3.25, 8.96, 26.37], [1.46, 5.79, 29.75], [-0.08, 5.29, 27.65], [3.15, 7.63, 29.61], [2.61, 13.11, 7.17], [1.23, 14.42, 7.64], [1.6, 10.5, 7.92], [2.8, 11.91, 8.73], [0.57, 13.26, 9.32], [3.2, 10.65, 10.33], [3.62, 14.47, 10.81], [2.36, 13.1, 11.44], [3.6, 11.7, 12.02], [3.21, 15.54, 12.48], [0.49, 12.92, 13.58], [2.72, 14.33, 14.04], [3.28, 10.48, 14.64], [0.91, 11.86, 15.25], [2.3, 13.28, 15.71], [1.4, 10.66, 16.81], [1.81, 14.48, 17.27], [0.56, 13.1, 17.87], [1.81, 11.71, 18.47], [1.4, 15.54, 18.93], [2.3, 12.92, 20.03], [0.91, 14.33, 20.49], [1.47, 10.48, 21.09], [2.72, 11.86, 21.7], [0.49, 13.28, 22.16], [3.21, 10.66, 23.26], [0.02, 14.45, 23.74], [2.45, 13.02, 24.44], [0.11, 11.62, 25.01], [3.1, 15.43, 25.46], [0.53, 12.4, 26.88], [1.77, 14.04, 26.48], [1.18, 9.83, 29.0], [2.71, 12.06, 28.44], [2.71, 14.47, 29.63], [0.8, 18.35, 7.17], [3.04, 19.65, 7.64], [3.41, 15.74, 7.92], [0.99, 17.15, 8.73], [2.38, 18.5, 9.32], [1.39, 15.89, 10.33], [1.81, 19.71, 10.81], [0.55, 18.33, 11.44], [1.79, 16.94, 12.02], [1.4, 20.77, 12.48], [2.3, 18.16, 13.58], [0.91, 19.57, 14.04], [1.47, 15.72, 14.64], [2.72, 17.1, 15.25], [0.49, 18.52, 15.71], [3.21, 15.9, 16.81], [0.0, 19.72, 17.27], [2.37, 18.34, 17.87], [0.0, 16.95, 18.47], [3.21, 20.77, 18.93], [0.49, 18.16, 20.03], [2.72, 19.57, 20.49], [3.28, 15.72, 21.09], [0.91, 17.1, 21.7], [2.3, 18.52, 22.16], [1.4, 15.9, 23.26], [1.84, 19.72, 23.7], [0.6, 18.29, 24.27], [1.86, 16.91, 24.9], [1.41, 20.67, 25.48], [2.17, 17.71, 26.76], [3.65, 19.14, 26.34], [0.85, 17.12, 29.36], [0.28, 16.21, 27.36], [0.66, 19.95, 29.73], [0.88, 0.54, 43.2], [0.88, 3.16, 42.45], [2.69, 5.21, 42.07], [2.69, 1.7, 41.02], [0.88, 6.61, 40.67], [0.88, 3.99, 39.81], [0.88, 1.35, 38.94], [2.69, 6.26, 38.59], [2.69, 2.77, 37.53], [0.88, 4.85, 37.18], [0.88, 0.5, 36.31], [0.88, 3.14, 35.45], [2.7, 5.23, 35.1], [2.65, 1.69, 34.06], [0.93, 6.64, 33.63], [0.79, 4.02, 32.8], [0.8, 1.46, 32.07], [2.83, 6.63, 31.43], [0.53, 1.98, 29.24], [1.86, 4.32, 30.45], [0.88, 7.52, 43.2], [0.88, 10.15, 42.45], [2.69, 12.2, 42.07], [2.69, 8.68, 41.02], [0.88, 13.59, 40.67], [0.88, 10.97, 39.81], [0.88, 8.34, 38.94], [2.69, 13.25, 38.59], [2.69, 9.75, 37.53], [0.88, 11.83, 37.18], [0.88, 7.48, 36.31], [0.88, 10.12, 35.45], [2.7, 12.19, 35.08], [2.74, 8.68, 34.09], [0.88, 13.56, 33.64], [0.86, 11.0, 32.78], [1.04, 8.49, 32.04], [2.68, 13.26, 31.23], [1.36, 7.86, 28.81], [1.04, 11.09, 30.07], [0.88, 14.51, 43.2], [0.88, 17.13, 42.45], [2.69, 19.18, 42.07], [2.69, 15.67, 41.02], [0.88, 20.58, 40.67], [0.88, 17.96, 39.81], [0.88, 15.32, 38.94], [2.69, 20.23, 38.59], [2.69, 16.74, 37.53], [0.88, 18.82, 37.18], [0.88, 14.47, 36.31], [0.88, 17.11, 35.45], [2.68, 19.18, 35.08], [2.69, 15.64, 34.07], [0.85, 20.58, 33.59], [0.89, 17.94, 32.86], [0.88, 15.33, 32.09], [2.59, 20.57, 31.18], [2.65, 16.27, 30.31], [0.81, 18.47, 30.4]], "largest_force_eV_per_A": 0.069}, "notes_on_the_results": {"warnings": ["The slab of Ag₂O₃ carries a field, by which its levels are put 0.24 eV lower at the interface than in its middle. The values are less sure for that.", "The joined cell has rearranged, moving an atom of O in Ag₂O₃ by 2.9 Å and an atom of Hf in Hf₃Si₂ by 3.4 Å, and another search could end elsewhere.", "The crystals have begun to react or mix, and the values include that. These atoms have lost at least half of their shortest bonds to their own crystal, and are bonded to the other: 3 O of Ag₂O₃ (from Ag to Hf), 5 O of Ag₂O₃ (from Ag to Si), 1 Ag of Ag₂O₃ (from O to Hf), 1 Ag of Ag₂O₃ (from O to Si) and 1 Hf of Hf₃Si₂ (from Si to O)."]}, "run_times": ["structure search with the learned potential PET-MAD and D3 (200 atoms): 526 s on 16 vCPUs (Intel Xeon).", "r²SCAN+rVV10 potentials and edges of a bulk crystal in our DFT code (10 atoms): 10 s on 16 vCPUs (Intel Xeon).", "HSE06 band edges of a bulk crystal in our DFT code (10 atoms): 29 s on 16 vCPUs (Intel Xeon).", "r²SCAN+rVV10 relaxation of a slab in our DFT code, 4 runs (60 to 200 atoms): 111 to 4,528 s each on 16 vCPUs (AMD EPYC, Intel Xeon).", "r²SCAN+rVV10 single point of a slab in our DFT code (200 atoms): 1,472 s on 60 vCPUs (Intel Xeon).", "r²SCAN+rVV10 single point of a slab in our DFT code, 2 runs (60 to 140 atoms): 64 to 303 s each on 16 vCPUs (AMD EPYC, Intel Xeon)."]}